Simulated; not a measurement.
{"property": "how strain changes a point defect's energies", "host": "crystalline InGaZnO4 with Ga and Zn ordered", "formula": "InGaZnO4", "defect": "Li on a site of Zn paired with an interstitial H", "symbol": "Li_Zn–H_i", "method": "Plane-wave PAW DFT, in a supercell of 168 sites with one k-point away from Γ, Gaussian smearing of 0.01 eV and no symmetry, at 0 K and without vibrations, dispersion or spin–orbit coupling. Each charge starts from its own lowest site, structure and spin, which a search of many sites, rebonded shapes and random moves had found in r²SCAN and HSE06, without strain and with an older build. HSE06 relaxed the atoms to 0.005 eV/Å without strain, and to 0.01 at each strain of the series. DD-r²SCAN, r²SCAN and HSEsol each moved the atoms again, without strain. Each method has its own lattice and elastic constants, and its cutoff's middle is 510 eV in HSE06, 570 eV in DD-r²SCAN, 570 eV in r²SCAN and 570 eV in HSEsol. DD-r²SCAN is a dielectric-dependent global hybrid on r²SCAN, whose 24.7% of exact exchange is the inverse of r²SCAN's optical permittivity. Each relaxed cell was searched for lower electronic states, with an open shell's net spin held. A strained one starts from the unstrained structure and magnetic order, so another form may come lower under strain. Dipoles come from the stress less the perfect supercell's, averaged over the defect's own symmetry. Charged formation energies have Kumagai and Oba's correction, with r²SCAN's static permittivity and its slope in the strain. Their dipoles take the band edge's own slope, in place of the program's estimated offset.", "known_error": "Against measurements, and as a share of their mean size, HSE06 missed the volumes of 12 dopants in Si, Ge, GaAs and diamond by 20% on average, the pressure shifts of 16 levels in Si, Ge, GaAs and InP by 19%, and the traceless dipoles of 6 defects in Si and diamond by 26%, with every clear sign right. Most of those levels' shifts are largely the band's own. No other host was checked, and so no oxide or nitride.", "definitions": "Strain and stress are positive in tension. The conventional cell's a lies along x and its b in the plane of x and y, and tensors are listed as xx, yy, zz, yz, xz and xy. The elastic dipole is minus the formation energy's slope in the strain, with the atoms' chemical potentials fixed. The relaxation volume is that energy's slope in the pressure, where 1 Å³ is 6.24 meV/GPa. It's the crystal's change of volume at a fixed number of sites. An atom's listed neighbours are only its nearest, and may leave out bonds that are over about a tenth longer. A charged defect's values depend on where its electrons go, and have the Fermi level tied to the valence band's top unless they name the conduction band. Where a strain splits either edge, dipoles and slopes take its mean, while the series takes the highest valence state and the lowest conduction one. Under biaxial strain the crystal is a film on the named plane with a free face, and under uniaxial stress a bar along the named direction with free sides, both by linear elasticity. The values hold only for the printed form and its copies under the host's symmetry. Any form on an unlike site or along an unlike bond wasn't strained, though it can lie close in energy and have slopes of the other sign.", "notes": ["All the methods share a supercell and k-point that needn't have the host's symmetry. Where an unpaired electron has nearly equal orbitals to choose from, that can pick one or turn the dipole.", "r²SCAN has no value for the charge +1, since a carrier spread over the supercell."], "host_crystal": {"space_group": "P2/m", "a_b_c_Å": {"HSE06": [5.751, 3.292, 8.862], "DD-r²SCAN": [5.718, 3.272, 8.774], "r²SCAN": [5.758, 3.296, 8.828], "HSEsol": [5.709, 3.269, 8.758]}, "β_in_HSE06_degrees": 103.1, "volume_per_atom_Å3": {"HSE06": 11.67, "DD-r²SCAN": 11.42, "r²SCAN": 11.65, "HSEsol": 11.37}, "bulk_modulus_GPa": {"HSE06": 171, "DD-r²SCAN": 189, "r²SCAN": 176, "HSEsol": 187}, "elastic_constants_in_HSE06_GPa": {"C11": 278, "C12": 146, "C13": 133, "C15": 8, "C22": 283, "C23": 132, "C25": -10, "C33": 206, "C35": 2, "C44": 73, "C46": -11, "C55": 71, "C66": 66}, "band_gap_eV": {"HSE06": 3.03, "DD-r²SCAN": 4.2, "r²SCAN": 1.79, "HSEsol": 3.04}, "gap_under_pressure_meV_per_GPa": {"HSE06": 23.1, "DD-r²SCAN": 23.0, "r²SCAN": 19.7, "HSEsol": 22.7}, "dipole_to_add_per_unit_charge_for_the_conduction_band_in_HSE06_eV": [6.1, 8.3, 1.0, 0.0, 0.0, 0.0]}, "states": [{"charge": 1, "net_spin_μB": 1, "structure_in_HSE06": {"point_group_within_0.04_Å": "1", "in_words": "One Li has 1 H at 1.83 Å, 1 O at 1.85 Å and 3 O at 2.01 to 2.03 Å, and lies 0.35 Å from a site of Zn, which in the perfect crystal has 5 neighbours at a mean 2.06 Å. One H lies between the sites, with 1 O at 0.99 Å. The host's other largest moves are O by 0.35 Å. The largest moments, in μB, are 0.75 on O.", "nearest_atoms_Å": ["Li 0.36 -0.64 0.55", "H -0.36 0.64 -0.54", "O -0.66 1.09 0.29", "O -0.70 -2.15 0.69", "O 0.25 -0.43 2.56", "O 2.36 -0.48 0.44"]}, "Bader_charges_and_volumes_in_HSE06": "Li +0.89 e and 2.9 Å³; H +0.60 e and 1.4 Å³; the perfect host's Ga +1.99 e and 8.0 Å³; the perfect host's In +1.98 e and 11.6 Å³; the perfect host's O -1.33 e and 13.1 Å³; the perfect host's Zn +1.35 e and 9.8 Å³", "elastic_dipole_eV": {"HSE06": [1.6, 0.3, 6.1, -2.3, 1.1, 0.4], "DD-r²SCAN": [1.7, 0.5, 6.7, -2.3, 1.0, 0.3], "HSEsol": [1.3, -0.1, 5.8, -2.4, 1.1, 0.3]}, "relaxation_volume_Å3": {"HSE06": 3.4, "DD-r²SCAN": 3.3, "HSEsol": 2.6}, "relaxation_volume_with_the_Fermi_level_at_the_conduction_band_Å3": {"HSE06": 7.1, "DD-r²SCAN": 7.0, "HSEsol": 6.3}, "slopes_of_the_formation_energy": {"meV_per_%_of_biaxial_strain": {"(0 0 1)": {"HSE06": 58, "DD-r²SCAN": 59, "HSEsol": 58}}, "meV_per_%_of_strain_under_uniaxial_stress": {"[1 0 0]": {"HSE06": 13, "DD-r²SCAN": 13, "HSEsol": 11}}}}, {"charge": 0, "net_spin_μB": 0, "structure_in_HSE06": {"point_group_within_0.1_Å": "1", "in_words": "One Li has 1 H at 1.84 Å, 2 O at 1.89 to 1.91 Å and 3 O at 2.08 to 2.25 Å, and lies 0.36 Å from a site of Zn, which in the perfect crystal has 5 neighbours at a mean 2.06 Å. One H lies between the sites, with 1 O at 0.99 Å. The host's other largest moves are O by 0.34 Å.", "nearest_atoms_Å": ["Li 0.41 -0.64 0.53", "H -0.41 0.64 -0.52", "O -0.70 1.11 0.31", "O 0.28 -0.36 -1.70", "O -0.74 -2.12 0.69", "O 2.31 -0.46 0.55", "O 0.18 -0.42 2.60"]}, "Bader_charges_and_volumes_in_HSE06": "Li +0.89 e and 2.9 Å³; H +0.60 e and 1.4 Å³", "elastic_dipole_eV": {"HSE06": [-0.1, -1.7, 0.8, -2.5, 2.1, 0.2], "DD-r²SCAN": [-0.3, -1.8, 0.6, -2.4, 2.1, 0.1], "r²SCAN": [-0.2, -1.7, 0.8, -2.3, 2.0, 0.1], "HSEsol": [-0.5, -2.0, 0.6, -2.6, 2.2, 0.2]}, "relaxation_volume_Å3": {"HSE06": 0.0, "DD-r²SCAN": -0.2, "r²SCAN": -0.2, "HSEsol": -0.3}, "slopes_of_the_formation_energy": {"meV_per_%_of_biaxial_strain": {"(0 0 1)": {"HSE06": 28, "DD-r²SCAN": 27, "r²SCAN": 27, "HSEsol": 30}}, "meV_per_%_of_strain_under_uniaxial_stress": {"[1 0 0]": {"HSE06": 3, "DD-r²SCAN": 2, "r²SCAN": 2, "HSEsol": 3}}}}], "levels": [{"transition": "(+1/0)", "above_the_valence_band_eV": {"HSE06": 0.19, "DD-r²SCAN": 0.73, "HSEsol": 0.07}, "growth_of_its_distance_from_the_valence_band_meV_per_GPa": {"HSE06": -21, "DD-r²SCAN": -22, "HSEsol": -18}, "growth_of_its_distance_from_the_conduction_band_meV_per_GPa": {"HSE06": 44, "DD-r²SCAN": 45, "HSEsol": 41}}], "agreement_of_the_methods": "Each of the defect's volumes and slopes has 3 to 4 methods. Of the 7 that aren't close to zero, they agree on every sign, and their range is a median 11% of the largest size. They agree on the order of the charges' volumes.", "series_in_HSE06": {"hydrostatic_pressure": {"volume_change_%": [-1.5, 0.0, 1.5], "pressure_GPa": [2.68, 0.0, -2.45], "band_gap_eV": [3.092, 3.032, 2.974], "charge_+1": {"change_in_formation_energy_meV": [48, 0, -57], "the_same_at_the_conduction_band_meV": [107, 0, -115], "mean_distance_from_Li_to_its_1_nearest_H_Å": [1.802, 1.828, 1.857], "mean_distance_from_H_to_its_1_nearest_O_Å": [0.992, 0.99, 0.989]}, "charge_0": {"change_in_formation_energy_meV": [-5, 0, -4], "mean_distance_from_Li_to_its_1_nearest_H_Å": [1.812, 1.84, 1.871], "mean_distance_from_H_to_its_1_nearest_O_Å": [0.994, 0.991, 0.989]}, "(+1/0)_above_the_valence_band_eV": [0.134, 0.187, 0.239]}, "biaxial_strain_on_(0 0 1)": {"strain_%": [-2.0, -1.0, 0.0, 1.0, 2.0], "stress_GPa": [-5.47, -2.64, 0.0, 2.47, 4.77], "volume_change_per_unit_strain": 0.71, "band_gap_eV": [3.303, 3.166, 3.032, 2.904, 2.783], "rise_of_the_valence_top_beyond_its_mean_slope_meV": [0, 0, 0, -1, -5], "charge_+1": {"change_in_formation_energy_meV": [-123, -58, 0, 54, 104], "the_same_at_the_conduction_band_meV": [147, 75, 0, -75, -146], "mean_distance_from_Li_to_its_1_nearest_H_Å": [1.858, 1.839, 1.828, 1.825, 1.83], "mean_distance_from_H_to_its_1_nearest_O_Å": [1.0, 0.995, 0.99, 0.987, 0.985]}, "charge_0": {"change_in_formation_energy_meV": [-76, -32, 0, 24, 42], "mean_distance_from_Li_to_its_1_nearest_H_Å": [1.866, 1.849, 1.84, 1.843, 1.855], "mean_distance_from_H_to_its_1_nearest_O_Å": [1.001, 0.996, 0.991, 0.988, 0.985]}, "(+1/0)_above_the_valence_band_eV": [0.234, 0.213, 0.187, 0.158, 0.125]}, "uniaxial_stress_along_[1 0 0]": {"strain_%": [-1.0, 0.0, 1.0], "stress_GPa": [-1.73, 0.0, 1.7], "volume_change_per_unit_strain": 0.24, "band_gap_eV": [3.063, 3.032, 3.002], "charge_+1": {"change_in_formation_energy_meV": [-14, 0, 11], "the_same_at_the_conduction_band_meV": [17, 0, -20], "mean_distance_from_Li_to_its_1_nearest_H_Å": [1.83, 1.828, 1.826], "mean_distance_from_H_to_its_1_nearest_O_Å": [0.992, 0.99, 0.989]}, "charge_0": {"change_in_formation_energy_meV": [-4, 0, 1], "mean_distance_from_Li_to_its_1_nearest_H_Å": [1.842, 1.84, 1.84], "mean_distance_from_H_to_its_1_nearest_O_Å": [0.993, 0.991, 0.989]}, "(+1/0)_above_the_valence_band_eV": [0.196, 0.187, 0.177]}}, "run_times": ["HSE06 relaxation and search for lower states of the perfect supercell, in the DFT code (168 atoms): 39 s on one H100.", "HSE06 relaxation and search for lower states, in the DFT code, 2 runs (169 atoms): 41 to 43 s each on one H200.", "HSE06 relaxations and searches for lower states under strain of the perfect supercell, in the DFT code, 3 runs (168 atoms): 62 to 110 s each on one H200.", "HSE06 relaxations and searches for lower states under strain, in the DFT code, 2 runs (169 atoms): 211 to 251 s each on one H200.", "DD-r²SCAN relaxation and search for lower states of the perfect supercell, in the DFT code (168 atoms): 48 s on one H200.", "DD-r²SCAN relaxation and search for lower states, in the DFT code, 2 runs (169 atoms): 49 to 77 s each on one H200.", "r²SCAN relaxation and search for lower states of the perfect supercell, in the DFT code (168 atoms): 88 s on 16 vCPUs (AMD EPYC).", "r²SCAN relaxation and search for lower states, in the DFT code, 2 runs (169 atoms): 95 to 176 s each on 16 vCPUs (AMD EPYC).", "HSEsol relaxation and search for lower states of the perfect supercell, in the DFT code (168 atoms): 53 s on one H200.", "HSEsol relaxation and search for lower states, in the DFT code, 2 runs (169 atoms): 51 to 57 s each on one H200."]}